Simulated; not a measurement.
{"series": "Wet etching by H₂O₂ with NH₃, as an oxidant, with 3 further water molecules: Ge–GeH₃, with OH or GeH₃ on the centre", "what_changes": "the number of GeH₃ groups on the centre", "about": "These values are gathered from the members' own records, and the series may have further members that aren't given here. A pair of members is compared in the methods that have both. The methods disagree on it if two put it in opposite orders, each by more than any stated margin, and it's otherwise too close to tell if one is within that margin. Signs are counted likewise. A percentage is null where the mean size is within the margin. Agreement between methods doesn't show that they're right.", "quantities": [{"quantity": "the free-energy barrier at 25 °C, in kJ/mol, as the largest rise from the separate reactants, their complex or an intermediate", "methods_and_checks": ["Each cluster is a free molecule, whose name gives the bond that breaks after a dash, or as atoms 1 and 2 of its SMILES, and one step's rate isn't a film's etch rate. The functionals' values are def2-TZVPD single points by PySCF 2.15.1, in SMD water unless another continuum is named, on B3LYP-D4's structures, which a learned potential proposed, and with B3LYP-D4's vibrations. Any CCSD(T) is Psi4 1.11's DLPNO, with MP2's correction to the basis limit and ωB97M-V's solvation. The separate reactants are the cluster alone, and the etchant with its waters, each at 1 mol/L but for water, which is pure. Every method's barrier is along the path whose top is the lowest found by ωB97M-V, though it may start from a minimum beside that path, and every method's highest free energy is on that same path, which needn't be the lowest by the other methods. These calculations missed their check against measurements. ωB97M-V's barriers are 13 kJ/mol (17%) off on average for molecules in water, and order 49 of 53 clearly different pairs rightly, but its differences are about as far off as the measured ones are large. Against films' etch rates it's 27 kJ/mol (30%) off for Si, Ge and their compounds, and 44 (54%) too low for metals' oxides. It orders only 24 of 35 clear pairs of films rightly, and wrongly makes nitride faster than silica in dilute HF, and Ge slower than Si in H₂O₂.", "In our oxidations by peroxides, ωB97M-V is on average 14 kJ/mol (about 12% of the barrier) above CCSD(T) at 100 highest saddles whose O–O is over 1.7 Å, by up to 49, but on average level with it at 292 shorter ones. So a barrier with a long O–O is probably too high, and its choice between two mechanisms with unlike O–O lengths is unreliable.", "The products' complex is the lowest oxidised form that was found, which may lie further steps beyond the last saddle.", "The etchant's parts start together, and the cost of bringing them together from a dilute bath is left out."], "members": [{"member": "Ge(OH)₃–GeH₃", "note": "Oxidation in several steps. Its zero leaves out the coming together of NH₃ and H₂O₂ from a dilute bath, whose free energy is +3 kJ/mol by ωB97M-V at 1 mol/L, from three waters round each.", "ωB97M-V": 105.0, "PBE0-D3(BJ)": 87.4, "r²SCAN-D4": 47.2, "LC-ωPBE-D3(BJ)": 131.3, "ωB97M-V in C-PCM": 100.9}, {"member": "Ge(GeH₃)₂(OH)–GeH₃", "note": "Oxidation in several steps. Its zero leaves out the coming together of NH₃ and H₂O₂ from a dilute bath, whose free energy is +3 kJ/mol by ωB97M-V at 1 mol/L, from three waters round each.", "ωB97M-V": 108.3, "PBE0-D3(BJ)": 95.0, "r²SCAN-D4": 65.5, "LC-ωPBE-D3(BJ)": 129.0, "ωB97M-V in C-PCM": 110.6}, {"member": "Ge(GeH₃)₃–GeH₃", "note": "Oxidation in one step. Its zero leaves out the coming together of NH₃ and H₂O₂ from a dilute bath, whose free energy is +3 kJ/mol by ωB97M-V at 1 mol/L, from three waters round each.", "ωB97M-V": 140.1, "PBE0-D3(BJ)": 124.8, "r²SCAN-D4": 91.9, "LC-ωPBE-D3(BJ)": 164.3, "ωB97M-V in C-PCM": 155.6}], "agreement": {"margin": 4.0, "all methods": {"on_each_member's_sign": {"agree": 3, "disagree": 0}, "on_each_pair's_order": {"agree": 2, "disagree": 0, "too_close_to_tell": 1}}, "PBE0-D3(BJ) against ωB97M-V": {"on_each_member's_sign": {"agree": 3, "disagree": 0}, "on_each_pair's_order": {"agree": 2, "disagree": 0, "too_close_to_tell": 1}, "mean_difference": -15.4, "mean_absolute_difference_as_percent_of_the_mean_size": 13.1, "mean_absolute_difference_in_changes_between_members_as_percent_of_their_mean_size": 12.3}, "r²SCAN-D4 against ωB97M-V": {"on_each_member's_sign": {"agree": 3, "disagree": 0}, "on_each_pair's_order": {"agree": 2, "disagree": 0, "too_close_to_tell": 1}, "mean_difference": -49.6, "mean_absolute_difference_as_percent_of_the_mean_size": 42.1, "mean_absolute_difference_in_changes_between_members_as_percent_of_their_mean_size": 42.7}, "LC-ωPBE-D3(BJ) against ωB97M-V": {"on_each_member's_sign": {"agree": 3, "disagree": 0}, "on_each_pair's_order": {"agree": 2, "disagree": 0, "too_close_to_tell": 1}, "mean_difference": 23.7, "mean_absolute_difference_as_percent_of_the_mean_size": 20.1, "mean_absolute_difference_in_changes_between_members_as_percent_of_their_mean_size": 16.0}, "ωB97M-V in C-PCM against ωB97M-V": {"on_each_member's_sign": {"agree": 3, "disagree": 0}, "on_each_pair's_order": {"agree": 2, "disagree": 0, "too_close_to_tell": 1}, "mean_difference": 4.57, "mean_absolute_difference_as_percent_of_the_mean_size": 6.2, "mean_absolute_difference_in_changes_between_members_as_percent_of_their_mean_size": 55.8}}}, {"quantity": "the path's highest free energy above the separate reactants at 25 °C, in kJ/mol", "methods_and_checks": ["Each cluster is a free molecule, whose name gives the bond that breaks after a dash, or as atoms 1 and 2 of its SMILES, and one step's rate isn't a film's etch rate. The functionals' values are def2-TZVPD single points by PySCF 2.15.1, in SMD water unless another continuum is named, on B3LYP-D4's structures, which a learned potential proposed, and with B3LYP-D4's vibrations. Any CCSD(T) is Psi4 1.11's DLPNO, with MP2's correction to the basis limit and ωB97M-V's solvation. The separate reactants are the cluster alone, and the etchant with its waters, each at 1 mol/L but for water, which is pure. Every method's barrier is along the path whose top is the lowest found by ωB97M-V, though it may start from a minimum beside that path, and every method's highest free energy is on that same path, which needn't be the lowest by the other methods. These calculations missed their check against measurements. ωB97M-V's barriers are 13 kJ/mol (17%) off on average for molecules in water, and order 49 of 53 clearly different pairs rightly, but its differences are about as far off as the measured ones are large. Against films' etch rates it's 27 kJ/mol (30%) off for Si, Ge and their compounds, and 44 (54%) too low for metals' oxides. It orders only 24 of 35 clear pairs of films rightly, and wrongly makes nitride faster than silica in dilute HF, and Ge slower than Si in H₂O₂.", "In our oxidations by peroxides, ωB97M-V is on average 14 kJ/mol (about 12% of the barrier) above CCSD(T) at 100 highest saddles whose O–O is over 1.7 Å, by up to 49, but on average level with it at 292 shorter ones. So a barrier with a long O–O is probably too high, and its choice between two mechanisms with unlike O–O lengths is unreliable.", "The products' complex is the lowest oxidised form that was found, which may lie further steps beyond the last saddle.", "The etchant's parts start together, and the cost of bringing them together from a dilute bath is left out."], "members": [{"member": "Ge(OH)₃–GeH₃", "ωB97M-V": 105.0, "PBE0-D3(BJ)": 87.4, "r²SCAN-D4": 47.2, "LC-ωPBE-D3(BJ)": 131.3, "ωB97M-V in C-PCM": 100.9}, {"member": "Ge(GeH₃)₂(OH)–GeH₃", "ωB97M-V": 108.3, "PBE0-D3(BJ)": 95.0, "r²SCAN-D4": 65.5, "LC-ωPBE-D3(BJ)": 129.0, "ωB97M-V in C-PCM": 110.6}, {"member": "Ge(GeH₃)₃–GeH₃", "ωB97M-V": 140.1, "PBE0-D3(BJ)": 124.8, "r²SCAN-D4": 91.9, "LC-ωPBE-D3(BJ)": 164.3, "ωB97M-V in C-PCM": 155.6}], "agreement": {"margin": 4.0, "all methods": {"on_each_member's_sign": {"agree": 3, "disagree": 0}, "on_each_pair's_order": {"agree": 2, "disagree": 0, "too_close_to_tell": 1}}, "PBE0-D3(BJ) against ωB97M-V": {"on_each_member's_sign": {"agree": 3, "disagree": 0}, "on_each_pair's_order": {"agree": 2, "disagree": 0, "too_close_to_tell": 1}, "mean_difference": -15.4, "mean_absolute_difference_as_percent_of_the_mean_size": 13.1, "mean_absolute_difference_in_changes_between_members_as_percent_of_their_mean_size": 12.3}, "r²SCAN-D4 against ωB97M-V": {"on_each_member's_sign": {"agree": 3, "disagree": 0}, "on_each_pair's_order": {"agree": 2, "disagree": 0, "too_close_to_tell": 1}, "mean_difference": -49.6, "mean_absolute_difference_as_percent_of_the_mean_size": 42.1, "mean_absolute_difference_in_changes_between_members_as_percent_of_their_mean_size": 42.7}, "LC-ωPBE-D3(BJ) against ωB97M-V": {"on_each_member's_sign": {"agree": 3, "disagree": 0}, "on_each_pair's_order": {"agree": 2, "disagree": 0, "too_close_to_tell": 1}, "mean_difference": 23.7, "mean_absolute_difference_as_percent_of_the_mean_size": 20.1, "mean_absolute_difference_in_changes_between_members_as_percent_of_their_mean_size": 16.0}, "ωB97M-V in C-PCM against ωB97M-V": {"on_each_member's_sign": {"agree": 3, "disagree": 0}, "on_each_pair's_order": {"agree": 2, "disagree": 0, "too_close_to_tell": 1}, "mean_difference": 4.57, "mean_absolute_difference_as_percent_of_the_mean_size": 6.2, "mean_absolute_difference_in_changes_between_members_as_percent_of_their_mean_size": 55.8}}}]}